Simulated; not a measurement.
{"series": "Core-level shifts of the host's atoms around a guest on a site of O in bixbyite Y₂O₃", "what_changes": "the guest and the charge, and with them at times the shape or the kind of site", "about": "These values are gathered from the members' own records, and the series may have further members that aren't given here. A pair of members is compared in the methods that have both. The methods disagree on it if two put it in opposite orders, each by more than any stated margin, and it's otherwise too close to tell if one is within that margin. Signs are counted likewise. A percentage is null where the mean size is within the margin. Agreement between methods doesn't show that they're right.", "quantities": [{"quantity": "the Y 3d shift of the defect's own Y, or else of the one whose bonds it changes most, or if our count of bonds finds none, of the one within 5.5 Å that has the largest initial-state shift, against its own site in the perfect crystal (or, if it's on none, the mean of the sites), in eV", "methods_and_checks": ["Each is a ΔSCF shift in VASP, with a whole core hole, on r²SCAN's structure in a cell of 160 sites, and is positive for a higher binding energy. A small v is a vacancy. This method missed its lab check: r²SCAN's shifts of hosts' atoms were a mean 56% off those measured for the same bonds at surfaces, at interfaces and in films, mostly too large at charged defects and too small at neutral ones, and its shifts of guests were 89% off. That of Si–H in silicon had the wrong sign, and no metal's line was checked."], "members": [{"member": "Cl_O(+1)", "note": "The Y is on or near a site of its own, 2.8 Å from the nearest part of the defect, and has 5 O at 2.16 to 2.29 Å and 1 Cl at 2.76 Å.", "r²SCAN": 0.56, "HSE06": 0.58, "PBEsol": 0.52}, {"member": "F_O(+1)", "note": "The Y is on or near a site of its own, 2.4 Å from the nearest part of the defect, and has 5 O at 2.19 to 2.31 Å and 1 F at 2.39 Å.", "r²SCAN": 0.58, "HSE06": 0.61, "PBEsol": 0.55}, {"member": "F_O(-1)", "note": "The Y is on or near a site of its own, 2.2 Å from the nearest part of the defect, and has 5 O at 2.25 to 2.35 Å and 1 F at 2.32 Å.", "r²SCAN": -0.52, "HSE06": -0.58, "PBEsol": -0.42}, {"member": "N_O(-1)", "note": "The Y is on or near a site of its own, 2.2 Å from the nearest part of the defect, and has 1 N at 2.23 Å and 5 O at 2.26 to 2.38 Å.", "r²SCAN": -0.91, "HSE06": -0.94, "PBEsol": -0.86}], "agreement": {"margin": 0.1, "all methods": {"on_each_member's_sign": {"agree": 4, "disagree": 0}, "on_each_pair's_order": {"agree": 5, "disagree": 0, "too_close_to_tell": 1}}, "HSE06 against r²SCAN": {"on_each_member's_sign": {"agree": 4, "disagree": 0}, "on_each_pair's_order": {"agree": 5, "disagree": 0, "too_close_to_tell": 1}, "mean_difference": -0.01, "mean_absolute_difference_as_percent_of_the_mean_size": 5.4, "mean_absolute_difference_in_changes_between_members_as_percent_of_their_mean_size": 5.8}, "PBEsol against r²SCAN": {"on_each_member's_sign": {"agree": 4, "disagree": 0}, "on_each_pair's_order": {"agree": 5, "disagree": 0, "too_close_to_tell": 1}, "mean_difference": 0.02, "mean_absolute_difference_as_percent_of_the_mean_size": 8.6, "mean_absolute_difference_in_changes_between_members_as_percent_of_their_mean_size": 9.0}}}, {"quantity": "the O 1s shift of any O that is bonded to H, or else of the defect's own O, or else of the one whose bonds it changes most, or if our count of bonds finds none, of the one within 5.5 Å that has the largest initial-state shift, against its own site in the perfect crystal (or, if it's on none, the mean of the sites), in eV", "methods_and_checks": ["Each is a ΔSCF shift in VASP, with a whole core hole, on r²SCAN's structure in a cell of 160 sites, and is positive for a higher binding energy. A small v is a vacancy. This method missed its lab check: r²SCAN's shifts of hosts' atoms were a mean 56% off those measured for the same bonds at surfaces, at interfaces and in films, mostly too large at charged defects and too small at neutral ones, and its shifts of guests were 89% off. That of Si–H in silicon had the wrong sign, and no metal's line was checked."], "members": [{"member": "Cl_O(+1)", "note": "The O is on or near a site of its own, 4.7 Å from the nearest part of the defect, and has 4 Y at 2.14 to 2.36 Å. It was chosen for its initial-state shift.", "r²SCAN": 0.55, "HSE06": 0.56, "PBEsol": 0.53}, {"member": "F_O(+1)", "note": "The O is on or near a site of its own, 4.6 Å from the nearest part of the defect, and has 4 Y at 2.18 to 2.35 Å. It was chosen for its initial-state shift.", "r²SCAN": 0.45, "HSE06": 0.46, "PBEsol": 0.44}, {"member": "F_O(-1)", "note": "The O is on or near a site of its own, 2.6 Å from the nearest part of the defect, and has 4 Y at 2.21 to 2.30 Å and 1 F at 2.56 Å. It was chosen for its initial-state shift.", "r²SCAN": -0.51, "HSE06": -0.53, "PBEsol": -0.46}, {"member": "N_O(-1)", "note": "The O is on or near a site of its own, 3.0 Å from the nearest part of the defect, and has 4 Y at 2.22 to 2.36 Å. It was chosen for its initial-state shift.", "r²SCAN": -0.39, "HSE06": -0.41, "PBEsol": -0.37}], "agreement": {"margin": 0.1, "all methods": {"on_each_member's_sign": {"agree": 4, "disagree": 0}, "on_each_pair's_order": {"agree": 4, "disagree": 0, "too_close_to_tell": 2}}, "HSE06 against r²SCAN": {"on_each_member's_sign": {"agree": 4, "disagree": 0}, "on_each_pair's_order": {"agree": 5, "disagree": 0, "too_close_to_tell": 1}, "mean_difference": -0.005, "mean_absolute_difference_as_percent_of_the_mean_size": 3.2, "mean_absolute_difference_in_changes_between_members_as_percent_of_their_mean_size": 3.0}, "PBEsol against r²SCAN": {"on_each_member's_sign": {"agree": 4, "disagree": 0}, "on_each_pair's_order": {"agree": 4, "disagree": 0, "too_close_to_tell": 2}, "mean_difference": 0.01, "mean_absolute_difference_as_percent_of_the_mean_size": 5.3, "mean_absolute_difference_in_changes_between_members_as_percent_of_their_mean_size": 6.0}}}]}